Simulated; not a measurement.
{"formula": "Sr3AgPtO6", "space_group": "R-3c", "property": "phonon spectrum", "method": {"name": "harmonic phonons by finite displacements in r²SCAN", "program": "The DFT code for the forces and phonopy 4.13 for the interpolation, with our own scripts for the force constants and sums", "known_error": "In our tests on crystals that r²SCAN makes magnetic metals, the highest optical frequency at Γ, without any longitudinal shift, was typically 4% from the measured one and at worst 19% (12 crystals), but it gave a stable ferromagnet (hcp Co) a large imaginary mode in two programs."}, "notes": ["The force constants are from frozen waves at 6 distinct wavevectors, on a superlattice that is at least 13 Å across.", "Its magnetic state has less symmetry than its space group, as has any distortion that comes with it, which can split modes, and where it makes two kinds of one named point, the softer is listed.", "The electrons are smeared by 0.15 eV, which weakens any anomaly that comes from the Fermi surface.", "The sums over the modes are given whether or not the crystal survives to each temperature, and leave out anharmonicity, thermal expansion, the electrons' part and the spins' part.", "The k-points can move a metal's low modes far: in our tests a denser mesh raised one by half in one metal, and made a large imaginary one real in another.", "The spectrum is that of this magnetic state, and weak moments that the real metal lacks could hide an instability.", "An instability that the Fermi surface causes between the calculated wavevectors could be missed, as could a weak one to a uniform strain.", "The Debye temperature is that of a Debye spectrum with the same mean frequency, and can lie far from the usual one, which rests on the sound waves.", "The dispersion's lines are in the reciprocal axes of the conventional cell, and run from Γ up to the wave that doubles the primitive cell. A point with * is interpolated, which is least sure for the lowest branches, and can make a real mode imaginary. The moments make some equivalent directions unlike. Each line is only one of those, and its indices don't say which.", "Wavevectors q are in the reciprocal axes of the conventional cell.", "The values leave out spin–orbit coupling.", "The remaining notes are on the crystal's structure and ground state.", "Without a U, r²SCAN can turn an insulating oxide or halide with moments into a metal.", "r²SCAN can give a metal moments that are too large, or that the real one lacks, and can choose the wrong order."], "caution": "Some of these results are doubtful; see the notes after them.", "values": {"has_imaginary_modes": false, "highest_frequency_cm-1": 596, "optical_frequencies_at_gamma_cm-1": [48, 49, 51, 52, 107, 107, 111, 114, 117, 118, 118, 121, 125, 125, 139, 147, 147, 153, 153, 156, 169, 172, 172, 172, 181, 181, 188, 188, 205, 207, 223, 223, 234, 292, 295, 296, 319, 328, 328, 330, 330, 344, 349, 349, 360, 360, 365, 366, 370, 379, 379, 506, 512, 512, 514, 538, 546, 546, 552, 552, 564, 564, 594], "frequencies_at_zone_boundary_cm-1": {"q = (0, 1/2, 1)": [34, 45, 50, 50, 74, 78, 85, 88, 97, 102, 112, 115, 115, 122, 129, 132, 140, 140, 142, 149, 150, 151, 153, 156, 170, 173, 174, 174, 178, 187, 195, 207, 208, 212, 219, 239, 288, 302, 311, 313, 319, 321, 328, 329, 334, 336, 343, 353, 358, 364, 371, 377, 379, 383, 511, 517, 521, 533, 534, 536, 550, 550, 563, 567, 575, 593], "q = (1/2, 0, 1/2)": [44, 44, 49, 49, 73, 73, 76, 77, 107, 107, 110, 110, 120, 120, 122, 122, 132, 133, 141, 142, 149, 149, 160, 160, 176, 176, 182, 182, 194, 194, 202, 202, 205, 206, 216, 216, 301, 301, 310, 310, 317, 317, 328, 328, 339, 339, 355, 355, 366, 366, 371, 371, 382, 382, 512, 512, 522, 522, 537, 537, 549, 549, 558, 558, 587, 587], "q = (0, 0, 3/2)": [47, 47, 47, 47, 97, 97, 99, 99, 99, 99, 111, 111, 120, 120, 120, 120, 138, 138, 138, 138, 149, 149, 169, 169, 169, 169, 170, 170, 192, 192, 207, 207, 207, 207, 209, 209, 315, 315, 316, 316, 316, 316, 335, 335, 337, 337, 337, 337, 370, 370, 371, 371, 371, 371, 527, 527, 529, 529, 529, 529, 553, 553, 575, 575, 575, 575]}, "dispersion_cm-1": {"(ζ, 0, 0)": {"ζ = 0": [0, 0, 0, 48, 49, 51, 52, 107, 107, 111, 114, 117, 118, 118, 121, 125, 125, 139, 147, 147, 153, 153, 156, 169, 172, 172, 172, 181, 181, 188, 188, 205, 207, 223, 223, 234, 292, 295, 296, 319, 328, 328, 329, 329, 344, 349, 349, 360, 360, 365, 366, 370, 379, 379, 506, 512, 512, 514, 538, 546, 546, 552, 552, 564, 564, 594], "ζ = 3/4*": [39, 46, 47, 49, 74, 80, 87, 89, 98, 106, 110, 112, 113, 118, 131, 133, 134, 139, 142, 143, 149, 153, 156, 161, 169, 175, 175, 176, 181, 184, 195, 203, 211, 216, 217, 230, 296, 298, 309, 316, 318, 324, 325, 331, 336, 339, 348, 350, 358, 366, 371, 376, 377, 385, 511, 519, 521, 529, 538, 538, 544, 555, 565, 569, 572, 591], "ζ = 3/2": [34, 45, 50, 50, 74, 78, 85, 88, 97, 102, 112, 115, 115, 122, 129, 132, 140, 140, 142, 149, 150, 151, 153, 156, 170, 173, 174, 174, 178, 187, 195, 207, 208, 212, 219, 239, 288, 302, 311, 313, 319, 321, 328, 329, 334, 336, 343, 353, 358, 364, 371, 377, 379, 383, 511, 517, 521, 533, 534, 536, 550, 550, 563, 567, 575, 593]}, "(ζ, ζ, 0)": {"ζ = 0": [0, 0, 0, 48, 49, 51, 52, 107, 107, 111, 114, 117, 118, 118, 121, 125, 125, 139, 147, 147, 153, 153, 156, 169, 172, 172, 172, 181, 181, 188, 188, 205, 207, 223, 223, 234, 292, 295, 296, 319, 328, 328, 329, 329, 344, 349, 349, 360, 360, 365, 366, 370, 379, 379, 506, 512, 512, 514, 538, 546, 546, 552, 552, 564, 564, 594], "ζ = 1/3*": [40, 47, 48, 51, 60, 70, 87, 90, 100, 109, 113, 114, 114, 120, 124, 128, 132, 138, 139, 146, 153, 155, 157, 158, 171, 172, 174, 180, 180, 187, 198, 207, 209, 214, 217, 231, 291, 302, 310, 312, 316, 323, 332, 333, 337, 340, 341, 352, 359, 368, 370, 375, 380, 381, 510, 516, 520, 527, 533, 539, 550, 550, 561, 565, 573, 595], "ζ = 1/2": [34, 45, 50, 50, 74, 78, 85, 88, 97, 102, 112, 115, 115, 122, 129, 132, 140, 140, 142, 149, 150, 151, 153, 156, 170, 173, 174, 174, 178, 187, 195, 207, 208, 212, 219, 239, 288, 302, 311, 313, 319, 321, 328, 329, 334, 336, 343, 353, 358, 364, 371, 377, 379, 383, 511, 517, 521, 533, 534, 536, 550, 550, 563, 567, 575, 593]}, "(0, 0, ζ)": {"ζ = 0": [0, 0, 0, 48, 49, 51, 52, 107, 107, 111, 114, 117, 118, 118, 121, 125, 125, 139, 147, 147, 153, 153, 156, 169, 172, 172, 172, 181, 181, 188, 188, 205, 207, 223, 223, 234, 292, 295, 296, 319, 328, 328, 329, 329, 344, 349, 349, 360, 360, 365, 366, 370, 379, 379, 506, 512, 512, 514, 538, 546, 546, 552, 552, 564, 564, 594], "ζ = 3/4*": [40, 41, 45, 45, 66, 66, 87, 97, 100, 100, 107, 114, 114, 119, 122, 122, 131, 147, 149, 149, 152, 154, 154, 161, 161, 171, 183, 185, 185, 186, 186, 197, 210, 224, 224, 224, 300, 300, 302, 313, 313, 313, 335, 337, 337, 338, 350, 350, 365, 366, 366, 379, 379, 388, 507, 518, 518, 532, 536, 541, 541, 554, 554, 579, 579, 580], "ζ = 3/2": [47, 47, 47, 47, 97, 97, 99, 99, 99, 99, 111, 111, 120, 120, 120, 120, 138, 138, 138, 138, 149, 149, 169, 169, 169, 169, 170, 170, 192, 192, 207, 207, 207, 207, 209, 209, 315, 315, 316, 316, 316, 316, 335, 335, 337, 337, 337, 337, 370, 370, 371, 371, 371, 371, 527, 527, 529, 529, 529, 529, 553, 553, 575, 575, 575, 575]}}, "density_of_states": {"bin_width_cm-1": 40, "percent_of_modes": [1, 8, 12, 15, 12, 7, 0, 8, 11, 8, 0, 0, 3, 10, 5]}, "mean_frequency_cm-1": 267, "mean_frequency_by_element_cm-1": {"Ag": 92, "Sr": 138, "Pt": 198, "O": 372}, "debye_temperature_of_the_mean_frequency_K": 511, "widest_gap_cm-1": 118, "branch_groups": [{"branches": 36, "range_cm-1": [0, 239], "kinetic_energy_percent": {"Sr": 50, "O": 21, "Ag": 16, "Pt": 13}}, {"branches": 18, "range_cm-1": [288, 388], "kinetic_energy_percent": {"O": 96}}, {"branches": 12, "range_cm-1": [506, 596], "kinetic_energy_percent": {"O": 94}}], "zero_point_energy_meV_per_atom": 49.6, "vibrational_free_energy_meV_per_atom": {"50 K": 49, "100 K": 46, "200 K": 32, "298 K": 9, "600 K": -100, "1000 K": -303}, "vibrational_entropy_J_per_K_mol_atoms": {"50 K": 2.7, "100 K": 8.2, "200 K": 18.4, "298 K": 26.3, "600 K": 42.2, "1000 K": 54.6}, "isochoric_heat_capacity_J_per_K_mol_atoms": {"50 K": 5.0, "100 K": 11.2, "200 K": 18.1, "298 K": 21.1, "600 K": 23.8, "1000 K": 24.5}, "isochoric_specific_heat_at_298_K_J_per_g_K": 0.351, "mean_on_site_force_constant_N_per_m": {"Ag": 83, "Sr": 106, "Pt": 706, "O": 147}, "rms_displacement_along_one_axis_at_298_K_Å": {"Ag": 0.144, "Sr": 0.081, "Pt": 0.058, "O": 0.089}, "rms_displacement_along_one_axis_at_0_K_Å": {"Ag": 0.05, "Sr": 0.039, "Pt": 0.026, "O": 0.059}, "rms_displacement_by_axis_at_298_K_Å": {"Ag": {"c": 0.065, "perpendicular to c": 0.17}, "Sr": {"c": 0.081, "perpendicular to c": 0.081}, "Pt": {"c": 0.055, "perpendicular to c": 0.059}, "O": {"c": 0.09, "perpendicular to c": 0.089}}}, "structure": {"cell": {"a": 9.561, "c": 11.875}, "sites": [["Ag", "6a", 0, 0, 0.25], ["Sr", "18e", 0.3589, 0, 0.25], ["Pt", "6b", 0, 0, 0], ["O", "36f", 0.0213, 0.1794, 0.3998]], "relaxed_in": "r²SCAN", "starting_structure": "a guess, made by putting other elements into another crystal's structure, and relaxing or resizing it with learned potentials"}, "ground_state": {"method": "r²SCAN", "program": "dft", "energy_above_hull_meV_per_atom": 0, "magnetic_order": "antiferromagnetic", "kind_of_order_is_decided_in_this_method": false}, "notes_on_the_results": {"notes": ["The zone's boundary is listed only where a wave doubles the cell. The softest mode there has 83% of its kinetic energy on Ag, and moves the atoms mostly perpendicular to c. Ag moves furthest.", "It's calculated as a metal, without LO–TO splitting, so if the real crystal has a gap, the top of each band of modes may be too low.", "The forces are those of its calculated antiferromagnetic order at 0 K.", "The remaining notes are on the crystal's structure and ground state.", "The magnetic order is undecided, since the lowest states are too close to rank with confidence.", "The ground state's Fermi level lies about 0.3 eV below a gap of about 2.5 eV, with 4 holes between them for every 44 atoms.", "Spin–orbit coupling takes the ground state's density of states at the Fermi level from 0.34 to 0.44 per eV per atom.", "The moments vanish in a run with spin–orbit coupling, so the magnetic order that is given may exist only without it."]}, "run_times": {"this_property": ["r²SCAN single point, 161 runs (spin-polarised): from 47 s (44 atoms, 64 k-points) to 5.1 min (88 atoms, 32 k-points) on 16 vCPUs, summing to 7.5 h.", "phonopy, phonon spectrum and thermal properties from given force constants (22 atoms): 2 s on 4 vCPUs (AMD EPYC).", "phonopy, phonon density of states from given force constants (22 atoms): 1 s on 4 vCPUs (AMD EPYC).", "phonopy, phonon dispersion from given force constants (22 atoms): 2 s on 4 vCPUs (AMD EPYC).", "Together these used 120 vCPU-hours."]}}